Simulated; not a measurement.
{"material": "P6₃/mmc Lu(10-10) on Pnma SrSnO₃(010)", "family": "metals on semiconductors and insulators", "design": {"substrate": "SrSnO3", "film": "Lu", "fit": 1}, "method": "One abrupt interface between two stoichiometric slabs in vacuum, at 0 K, with the film strained to the substrate. Indices are on the axes of each space group's standard setting. Each crystal was relaxed beforehand in r²SCAN+rVV10 in VASP. The learned potential PET-MAD ranked its faces and endings, and with D3 chose the arrangement, and but for magnetic metals and some other magnets set the film's thinning and inner displacements and each slab's far face, which DFT holds as they are. r²SCAN+rVV10 in our DFT code (PAW, 480 eV, dipole correction) relaxed up to 6 Å on each side of the interface, and the same atoms of each slab alone, for up to three pairs of endings. The values are those of the pair with the highest work of separation less the cost of its two cuts, which is the potential's less what the bare slabs gain in DFT. Band edges are those of the unstrained bulk crystals in HSE06, plus any spin–orbit shift from r²SCAN in VASP, lined up by the atoms' potentials in each slab's middle, and followed to the interface along any field there.", "check_against_measurements": {"summary": "The barriers were compared with published measurements on 249 pairs, whatever face was measured and with a pair's two barriers related by its measured gap, and were 0.45 eV off for electrons and 0.53 for holes (root mean square), with the largest misses on wide gaps. Their differences between two substrates under one metal beat predicting none, though for electrons only narrowly without the gaps of over 5 eV, but those between two metals on one substrate didn't: they were 0.44 eV off against 0.38, though 70% of those measured at 0.2 eV or more had the right sign. The works were compared with those of 62 pairs, mostly from liquid drops on ceramics or glass and then raised by 28% (the median by which the solid metals' calculated surface energies exceed their liquids' measured surface tensions), and were 0.76 J/m² too high on average, most of all on nitrides, SiC and diamond, and their differences were worse than predicting none (1.04 against 0.54 J/m²). The dipole is unchecked. Where two metals' barriers were calculated to differ by 0.65 eV or more, the measured difference was typically a third of that, so a ranking of metals is the calculation's, and may not hold in real contacts. The 25 electron barriers that were calculated at 0.6 eV or less, with 1.5 eV or more for holes, were 0.5 eV too low on average. About a fifth of the library was added after this comparison: most of its magnets, ordered alloys and semimetals, every crystal of over 24 atoms, and those with Pr, Nd or a noble gas. Eleven electron barriers with those metals, seven of them Cr's, were then 0.77 eV off, or 0.43 without Cr on BN, which was 2.2 eV too low. Three more were stopped unfinished.", "properties": {"electron barrier": {"bar": "missed, with an error in a change of substrate of 0.63 eV, against a bar of 0.40 and 1.31 for predicting no change", "least_change_taken_as_resolved": "0.65 eV"}, "hole barrier": {"bar": "missed, with an error in a change of substrate of 0.80 eV, against a bar of 0.40 and 1.71 for predicting no change", "least_change_taken_as_resolved": "0.8 eV"}}, "failed": {"a barrier's change between two metals on one substrate": "an error of 0.44 eV, against a bar of 0.40 and 0.38 for predicting no change", "work of separation": "an error in a change of 1.04 J/m², against a bar of 0.45 and 0.54 for predicting no change"}}, "known_limit": "Against measurements of liquid metals on crystals with a gap, this method's works of separation did worse than predicting no change. They are those of ideal, clean faces, and can be many times the measured ones, above all on diamond, SiC and nitrides. Where our DFT code holds a lanthanide's 4f shell in the core, it uses pslibrary's PAW files with an added f projector. That projector was set by agreement with VASP, so a repeat in VASP isn't wholly independent.", "warnings": ["The 4f electrons of Lu are held in the core, as for a trivalent atom, by pslibrary's PAW files with an added f projector that was set by agreement with VASP.", "Nothing tests how far the two crystals would react in time, or whether this interface could be grown. Other faces, endings or oxygen contents can give very different values."], "caution": "Some of these results are doubtful; see the notes after them.", "substrate": {"formula": "SrSnO3", "space_group": "Pnma", "lattice_lengths_A": [5.719, 8.081, 5.718], "face": "(010)", "cells_in_the_ending": 1, "outer_planes_before_relaxing": "Sr₂O₂, Sn₂O₂ at 1.9 Å, O₂ at 2.3 Å", "on_the_relaxed_bare_face": "each element's outermost atom lies at a depth of 0.0 Å for O, 0.2 Å for Sr and 2.0 Å for Sn", "hse06_gap_eV": 3.57, "r2scan_rvv10_gap_without_spin_orbit_coupling_eV": 2.65, "spin_orbit_coupling_included": true, "bare_ionisation_energy_eV": 5.35, "bare_electron_affinity_eV": 1.78}, "film": {"formula": "Lu", "space_group": "P6_3/mmc", "lattice_lengths_A": [3.5, 3.5, 5.46], "face": "(10-10)", "cells_in_the_ending": 1, "outer_planes_before_relaxing": "Lu, Lu at 1.0 Å", "note": "The lattice lengths are the unstrained crystal's, and the bare levels the strained film's.", "bare_work_function_eV": 3.64}, "fit": "5 cells of Lu(10-10) on 3 of SrSnO₃(010), with [0001] along [001], in 98.1 Å² and 190 atoms; the film is strained by +4.7% and −2.0% in the plane and −0.6% along its normal", "values": {"electron_barrier_eV": -0.57, "hole_barrier_eV": 4.14, "work_of_separation_J_per_m2": 1.67, "shortest_distance_across_A": 2.03, "interface_dipole_eV": 2.43}, "standard_errors": {"electron_barrier_eV": 0.57, "hole_barrier_eV": 0.57, "interface_dipole_eV": 0.57}, "definitions": {"electron_barrier_eV": "The substrate's conduction edge less the Fermi level.", "hole_barrier_eV": "The Fermi level less the substrate's valence edge.", "work_of_separation_J_per_m2": "The energy to part the interface into two relaxed slabs, with the film still strained.", "shortest_distance_across_A": "The shortest distance between an atom of the substrate and one of the film.", "interface_dipole_eV": "How far joining raises the film's levels against the substrate's, from where a common vacuum level puts them.", "standard_errors": "Rough allowances for tied endings, a field in a slab, charge in r²SCAN's bands or a semimetal's gap on the k-mesh. They aren't statistical, and leave out the method's own error."}, "search": ["the learned potential PET-MAD, with D3's dispersion, relaxed 32 placings of 2 pairs of endings, and has a work of separation of 1.96 J/m² for this one", "SrSnO₃ ends, before relaxing and in one cell of its face, in Sr₂O₂, Sn₂O₂ at 1.9 Å, O₂ at 2.3 Å", "Lu ends, before relaxing and in one cell of its face, in Lu, Lu at 1.0 Å"], "other_endings": [], "bonding": "shortest distance across 2.03 Å (Lu–O, the film's atom first); contacts within 1.17 times their covalent radii and 0.7 Å of both atoms' shortest: Lu–O 6.1 per nm² at 2.03–2.12 Å, Lu–Sr 4.1 per nm² at 3.82–4.03 Å", "structure": {"cell_A": [[5.718, 0.0, 0.0], [0.0, 17.157, 0.0], [0.0, 0.0, 44.8]], "symbols": "O O Sn Sn O O Sr Sr O O O O Sn Sn O O Sr Sr O O O O Sn Sn O O Sr Sr O O O O Sn Sn O O Sr Sr O O O O Sn Sn O O Sr Sr O O O O Sn Sn O O Sr Sr O O O O Sn Sn O O Sr Sr O O O O Sn Sn O O Sr Sr O O O O Sn Sn O O Sr Sr O O O O Sn Sn O O Sr Sr O O O O Sn Sn O O Sr Sr O O O O Sn Sn O O Sr Sr O O O O Sn Sn O O Sr Sr O O O O Sn Sn O O Sr Sr O O O O Sn Sn O O Sr Sr O O Lu Lu Lu Lu Lu Lu Lu Lu Lu Lu Lu Lu Lu Lu Lu Lu Lu Lu Lu Lu Lu Lu Lu Lu Lu Lu Lu Lu Lu Lu Lu Lu Lu Lu Lu Lu Lu Lu Lu Lu", "substrate_atoms": 150, "positions_from_the_learned_potential_A": [[1.21, 1.63, 7.11], [1.64, 4.48, 7.12], [0.05, 17.14, 7.38], [2.82, 2.83, 7.37], [4.42, 4.16, 7.57], [4.16, 1.3, 7.57], [2.9, 5.58, 9.29], [5.68, 2.72, 9.3], [2.5, 2.91, 9.36], [0.36, 0.06, 9.37], [4.09, 1.23, 11.09], [4.48, 4.1, 11.08], [2.86, 2.86, 11.38], [5.72, 17.16, 11.38], [1.62, 4.47, 11.65], [1.24, 1.62, 11.65], [2.83, 0.15, 13.39], [0.03, 3.01, 13.39], [3.24, 2.79, 13.39], [5.34, 5.65, 13.39], [1.24, 1.62, 15.13], [1.62, 4.47, 15.13], [0.0, 0.0, 15.41], [2.86, 2.86, 15.41], [4.48, 4.1, 15.7], [4.1, 1.24, 15.7], [2.89, 5.57, 17.43], [5.69, 2.71, 17.43], [2.48, 2.93, 17.43], [0.38, 0.07, 17.43], [4.1, 1.24, 19.17], [4.48, 4.1, 19.17], [2.86, 2.86, 19.45], [0.0, 0.0, 19.45], [1.62, 4.47, 19.74], [1.24, 1.62, 19.74], [2.83, 0.15, 21.39], [0.03, 2.99, 21.4], [3.22, 2.84, 21.52], [5.37, 5.66, 21.52], [1.36, 1.55, 23.36], [1.52, 4.4, 23.41], [5.7, 0.04, 23.48], [2.89, 2.89, 23.53], [4.37, 4.24, 23.86], [4.23, 1.41, 23.82], [2.81, 5.7, 25.35], [0.06, 2.83, 25.36], [2.63, 2.89, 25.71], [0.25, 0.06, 25.58], [1.21, 7.35, 7.11], [1.64, 10.19, 7.12], [0.05, 5.7, 7.38], [2.82, 8.55, 7.37], [4.42, 9.88, 7.57], [4.16, 7.02, 7.57], [2.9, 11.3, 9.29], [5.68, 8.44, 9.3], [2.5, 8.63, 9.36], [0.36, 5.78, 9.37], [4.09, 6.95, 11.09], [4.48, 9.81, 11.08], [2.86, 8.58, 11.38], [5.72, 5.72, 11.38], [1.62, 10.19, 11.65], [1.24, 7.33, 11.65], [2.83, 5.87, 13.39], [0.03, 8.73, 13.39], [3.24, 8.51, 13.39], [5.34, 11.37, 13.39], [1.24, 7.33, 15.13], [1.62, 10.19, 15.13], [0.0, 5.72, 15.41], [2.86, 8.58, 15.41], [4.48, 9.82, 15.7], [4.1, 6.96, 15.7], [2.89, 11.29, 17.43], [5.69, 8.43, 17.43], [2.48, 8.65, 17.43], [0.38, 5.79, 17.43], [4.1, 6.96, 19.17], [4.48, 9.82, 19.17], [2.86, 8.58, 19.45], [0.0, 5.72, 19.45], [1.62, 10.19, 19.74], [1.24, 7.33, 19.74], [2.83, 5.84, 21.4], [0.03, 8.7, 21.39], [3.22, 8.49, 21.51], [5.34, 11.35, 21.49], [1.34, 7.26, 23.39], [1.53, 10.1, 23.33], [5.69, 5.74, 23.53], [2.88, 8.59, 23.51], [4.37, 9.94, 23.8], [4.22, 7.1, 23.84], [2.81, 11.42, 25.27], [0.06, 8.56, 25.33], [2.63, 8.63, 25.67], [0.23, 5.78, 25.67], [1.21, 13.07, 7.11], [1.64, 15.91, 7.12], [0.05, 11.42, 7.38], [2.82, 14.27, 7.37], [4.42, 15.6, 7.57], [4.16, 12.74, 7.57], [2.9, 17.02, 9.29], [5.68, 14.16, 9.3], [2.5, 14.35, 9.36], [0.36, 11.5, 9.37], [4.09, 12.67, 11.09], [4.48, 15.53, 11.08], [2.86, 14.3, 11.38], [5.72, 11.44, 11.38], [1.62, 15.91, 11.65], [1.24, 13.05, 11.65], [2.83, 11.59, 13.39], [0.03, 14.45, 13.39], [3.24, 14.23, 13.39], [5.34, 17.09, 13.39], [1.24, 13.05, 15.13], [1.62, 15.91, 15.13], [0.0, 11.44, 15.41], [2.86, 14.3, 15.41], [4.48, 15.54, 15.7], [4.1, 12.68, 15.7], [2.89, 17.01, 17.43], [5.69, 14.15, 17.43], [2.48, 14.37, 17.43], [0.38, 11.51, 17.43], [4.1, 12.68, 19.17], [4.48, 15.54, 19.17], [2.86, 14.3, 19.45], [0.0, 11.44, 19.45], [1.62, 15.91, 19.74], [1.24, 13.05, 19.74], [2.83, 11.57, 21.39], [0.03, 14.44, 21.38], [3.24, 14.25, 21.48], [5.35, 17.14, 21.49], [1.34, 12.96, 23.28], [1.5, 15.83, 23.3], [5.7, 11.44, 23.47], [2.88, 14.32, 23.46], [4.34, 15.7, 23.77], [4.22, 12.82, 23.76], [2.81, 17.14, 25.28], [0.04, 14.26, 25.22], [2.59, 14.32, 25.54], [0.25, 11.44, 25.56], [2.9, 14.24, 37.69], [0.04, 12.53, 36.73], [2.9, 15.96, 34.86], [0.03, 14.24, 33.86], [2.89, 14.26, 31.49], [0.06, 12.17, 31.09], [5.6, 14.25, 29.04], [2.78, 14.3, 27.6], [2.9, 0.52, 37.69], [0.04, 15.96, 36.73], [2.9, 2.23, 34.86], [0.03, 0.52, 33.86], [2.9, 0.64, 32.13], [0.06, 16.32, 31.09], [2.93, 17.05, 29.26], [0.04, 17.15, 27.64], [2.9, 3.95, 37.69], [0.04, 2.23, 36.73], [2.9, 5.66, 34.86], [0.03, 3.95, 33.86], [2.89, 3.87, 31.78], [0.02, 2.44, 30.06], [2.91, 5.79, 29.29], [2.84, 2.87, 27.81], [2.9, 7.38, 37.69], [0.04, 5.66, 36.73], [2.9, 9.09, 34.86], [0.03, 7.38, 33.86], [2.89, 7.43, 31.88], [0.04, 5.65, 31.08], [2.84, 8.63, 27.76], [0.04, 5.74, 27.74], [2.9, 10.81, 37.69], [0.04, 9.09, 36.73], [2.9, 12.52, 34.86], [0.03, 10.81, 33.86], [2.9, 10.68, 32.11], [0.0, 8.84, 30.03], [2.94, 11.56, 29.25], [0.05, 11.39, 27.63]], "relaxed_positions_A": [[1.21, 1.63, 7.11], [1.64, 4.48, 7.12], [0.05, 17.14, 7.38], [2.82, 2.83, 7.37], [4.42, 4.16, 7.57], [4.16, 1.3, 7.57], [2.9, 5.58, 9.29], [5.68, 2.72, 9.3], [2.5, 2.91, 9.36], [0.36, 0.06, 9.37], [4.09, 1.23, 11.09], [4.48, 4.1, 11.08], [2.86, 2.86, 11.38], [5.72, 17.16, 11.38], [1.62, 4.47, 11.65], [1.24, 1.62, 11.65], [2.83, 0.15, 13.39], [0.03, 3.01, 13.39], [3.24, 2.79, 13.39], [5.34, 5.65, 13.39], [1.24, 1.62, 15.13], [1.62, 4.47, 15.13], [0.0, 0.0, 15.41], [2.86, 2.86, 15.41], [4.48, 4.1, 15.7], [4.1, 1.24, 15.7], [2.89, 5.57, 17.43], [5.69, 2.71, 17.43], [2.48, 2.93, 17.43], [0.38, 0.07, 17.43], [4.1, 1.24, 19.17], [4.48, 4.1, 19.17], [2.86, 2.86, 19.45], [0.0, 0.0, 19.45], [1.62, 4.47, 19.74], [1.24, 1.62, 19.74], [2.83, 0.17, 21.42], [0.03, 3.0, 21.43], [3.21, 2.84, 21.51], [5.37, 5.67, 21.52], [1.3, 1.6, 23.34], [1.57, 4.45, 23.39], [5.7, 0.03, 23.5], [2.88, 2.89, 23.55], [4.41, 4.19, 23.83], [4.18, 1.35, 23.78], [2.82, 5.67, 25.4], [0.06, 2.81, 25.36], [2.64, 2.88, 25.74], [0.25, 0.09, 25.59], [1.21, 7.35, 7.11], [1.64, 10.19, 7.12], [0.05, 5.7, 7.38], [2.82, 8.55, 7.37], [4.42, 9.88, 7.57], [4.16, 7.02, 7.57], [2.9, 11.3, 9.29], [5.68, 8.44, 9.3], [2.5, 8.63, 9.36], [0.36, 5.78, 9.37], [4.09, 6.95, 11.09], [4.48, 9.81, 11.08], [2.86, 8.58, 11.38], [5.72, 5.72, 11.38], [1.62, 10.19, 11.65], [1.24, 7.33, 11.65], [2.83, 5.87, 13.39], [0.03, 8.73, 13.39], [3.24, 8.51, 13.39], [5.34, 11.37, 13.39], [1.24, 7.33, 15.13], [1.62, 10.19, 15.13], [0.0, 5.72, 15.41], [2.86, 8.58, 15.41], [4.48, 9.82, 15.7], [4.1, 6.96, 15.7], [2.89, 11.29, 17.43], [5.69, 8.43, 17.43], [2.48, 8.65, 17.43], [0.38, 5.79, 17.43], [4.1, 6.96, 19.17], [4.48, 9.82, 19.17], [2.86, 8.58, 19.45], [0.0, 5.72, 19.45], [1.62, 10.19, 19.74], [1.24, 7.33, 19.74], [2.83, 5.85, 21.43], [0.02, 8.7, 21.43], [3.21, 8.49, 21.51], [5.35, 11.35, 21.48], [1.27, 7.33, 23.38], [1.59, 10.17, 23.3], [5.7, 5.75, 23.55], [2.87, 8.6, 23.53], [4.43, 9.88, 23.77], [4.16, 7.05, 23.83], [2.82, 11.39, 25.3], [0.04, 8.52, 25.36], [2.63, 8.68, 25.7], [0.23, 5.77, 25.69], [1.21, 13.07, 7.11], [1.64, 15.91, 7.12], [0.05, 11.42, 7.38], [2.82, 14.27, 7.37], [4.42, 15.6, 7.57], [4.16, 12.74, 7.57], [2.9, 17.02, 9.29], [5.68, 14.16, 9.3], [2.5, 14.35, 9.36], [0.36, 11.5, 9.37], [4.09, 12.67, 11.09], [4.48, 15.53, 11.08], [2.86, 14.3, 11.38], [5.72, 11.44, 11.38], [1.62, 15.91, 11.65], [1.24, 13.05, 11.65], [2.83, 11.59, 13.39], [0.03, 14.45, 13.39], [3.24, 14.23, 13.39], [5.34, 17.09, 13.39], [1.24, 13.05, 15.13], [1.62, 15.91, 15.13], [0.0, 11.44, 15.41], [2.86, 14.3, 15.41], [4.48, 15.54, 15.7], [4.1, 12.68, 15.7], [2.89, 17.01, 17.43], [5.69, 14.15, 17.43], [2.48, 14.37, 17.43], [0.38, 11.51, 17.43], [4.1, 12.68, 19.17], [4.48, 15.54, 19.17], [2.86, 14.3, 19.45], [0.0, 11.44, 19.45], [1.62, 15.91, 19.74], [1.24, 13.05, 19.74], [2.83, 11.57, 21.41], [0.03, 14.45, 21.41], [3.24, 14.23, 21.47], [5.35, 17.13, 21.49], [1.28, 13.03, 23.27], [1.56, 15.9, 23.26], [5.7, 11.45, 23.48], [2.87, 14.32, 23.45], [4.4, 15.64, 23.75], [4.17, 12.77, 23.74], [2.82, 17.13, 25.31], [0.01, 14.22, 25.28], [2.57, 14.34, 25.5], [0.24, 11.42, 25.57], [2.92, 14.19, 37.86], [0.06, 12.48, 36.9], [2.92, 15.91, 35.02], [0.06, 14.19, 34.03], [2.93, 14.22, 31.69], [0.08, 12.16, 31.22], [5.61, 14.22, 29.1], [2.75, 14.32, 27.52], [2.92, 0.47, 37.86], [0.06, 15.91, 36.9], [2.92, 2.18, 35.02], [0.06, 0.47, 34.03], [2.94, 0.62, 32.24], [0.09, 16.25, 31.23], [2.94, 16.9, 29.33], [0.06, 17.17, 27.66], [2.92, 3.9, 37.86], [0.06, 2.18, 36.9], [2.92, 5.62, 35.02], [0.06, 3.9, 34.03], [2.92, 3.9, 31.91], [0.06, 2.32, 30.4], [2.93, 5.87, 29.34], [2.85, 2.85, 27.85], [2.92, 7.33, 37.86], [0.06, 5.62, 36.9], [2.92, 9.05, 35.02], [0.06, 7.33, 34.03], [2.92, 7.36, 32.05], [0.06, 5.61, 31.17], [2.84, 8.7, 27.79], [0.05, 5.7, 27.76], [2.92, 10.76, 37.86], [0.06, 9.05, 36.9], [2.92, 12.48, 35.02], [0.06, 10.76, 34.03], [2.93, 10.64, 32.18], [0.04, 8.82, 30.23], [2.92, 11.72, 29.29], [0.05, 11.34, 27.63]], "largest_force_eV_per_A": 0.036}, "notes_on_the_results": {"warnings": ["The Fermi level has reached r²SCAN's own conduction band, whose carriers hold it back, so the barriers are less sure. The edges are read just behind the relaxed atoms.", "A negative barrier's size isn't reliable, since the edges were corrected after the charge had settled, and the k-mesh misses the band's extremum. It means that there is little or no barrier, and that the other is about the gap.", "The joined cell has rearranged, moving an atom of Lu in Lu by 3.2 Å, and another search could end elsewhere.", "In the joined cell, through much of the slab of Lu, some distances between neighbours have changed by about 0.6 Å beyond any strain, so it may no longer have the structure that is named."]}, "run_times": ["structure search with the learned potential PET-MAD and D3 (190 atoms): 406 s on 16 vCPUs (Intel Xeon).", "r²SCAN+rVV10 potentials and edges of a bulk crystal in our DFT code (20 atoms): 15 s on 16 vCPUs (AMD EPYC).", "HSE06 band edges of a bulk crystal in our DFT code (20 atoms): 12 s on 60 vCPUs (AMD EPYC).", "r²SCAN+rVV10 relaxation of a slab in our DFT code, 3 runs (40 to 190 atoms): 256 to 23,373 s each on 16 vCPUs (Intel Xeon).", "r²SCAN+rVV10 single point of a slab in our DFT code, 2 runs (40 to 190 atoms): 254 to 3,652 s each on 16 vCPUs (Intel Xeon).", "r²SCAN+rVV10 relaxation of a slab in our DFT code (150 atoms): 307 s on 16 vCPUs (Intel Xeon).", "r²SCAN+rVV10 single point of a slab in our DFT code (150 atoms): 189 s on 16 vCPUs (Intel Xeon)."]}